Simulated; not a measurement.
{"series": "Single impacts of Ar on a free sheet of graphene, along the normal, aimed at a point 0.1 Å from the highest C atom", "what_changes": "the impact's energy", "about": "These values are gathered from the members' own records, and the series may have further members that aren't given here. A pair of members is compared in the methods that have both. The methods disagree on it if two put it in opposite orders, each by more than any stated margin, and it's otherwise too close to tell if one is within that margin. Signs are counted likewise. A percentage is null where the mean size is within the margin. Agreement between methods doesn't show that they're right.", "quantities": [{"quantity": "the share of its energy that the projectile takes away, in %", "methods_and_checks": ["Each value is from one trajectory of a neutral atom into a slab at rest, by Born–Oppenheimer dynamics in VASP in the functional that is named. In r²SCAN this method passed our check against measured scattering and trapping of noble gases on graphite, which doesn't test damage or sputtering. The periodic cells are small, which can change what leaves and the damage. Such cells were tested against much larger ones with Ar, on a learned potential. Where either cell lost an atom off its top, both lost as many in about 70%. The counts of broken bonds differed by 28% of their mean. Bonds are judged by distance."], "members": [{"member": "15 eV", "note": "In r²SCAN: The Ar is reflected, and keeps 0.93 eV (6.2% of its energy). Nothing else leaves within 172 fs. No bond is left broken or new.", "r²SCAN": 6.2}, {"member": "25 eV", "note": "In r²SCAN: The Ar is reflected, and keeps 1.48 eV (5.9% of its energy). Nothing else leaves within 173 fs. No bond is left broken or new.", "r²SCAN": 5.9}, {"member": "35 eV", "note": "In r²SCAN: The Ar is reflected, and keeps 1.70 eV (4.9% of its energy). Nothing else leaves within 206 fs. No bond is left broken or new. Its own record lists a doubt.", "r²SCAN": 4.9}, {"member": "50 eV", "note": "In r²SCAN: The Ar is reflected, and keeps 2.04 eV (4.1% of its energy). Knocked out through the back: C. Once relaxed, the slab's remaining atoms are within 0.3 Å of their places, and no bond between them is broken or new. Its own record lists a doubt.", "r²SCAN": 4.1}]}, {"quantity": "the projectile's greatest depth beneath the host's highest atom, in Å", "methods_and_checks": ["Each value is from one trajectory of a neutral atom into a slab at rest, by Born–Oppenheimer dynamics in VASP in the functional that is named. In r²SCAN this method passed our check against measured scattering and trapping of noble gases on graphite, which doesn't test damage or sputtering."], "members": [{"member": "15 eV", "r²SCAN": -1.21}, {"member": "25 eV", "r²SCAN": -0.75}, {"member": "35 eV", "note": "Its own record lists a doubt.", "r²SCAN": -0.44}, {"member": "50 eV", "note": "Its own record lists a doubt.", "r²SCAN": 0.36}]}, {"quantity": "the greatest kinetic energy of any of the slab's atoms, in eV", "methods_and_checks": ["Each value is from one trajectory of a neutral atom into a slab at rest, by Born–Oppenheimer dynamics in VASP in the functional that is named. In r²SCAN this method passed our check against measured scattering and trapping of noble gases on graphite, which doesn't test damage or sputtering."], "members": [{"member": "15 eV", "r²SCAN": 2.51}, {"member": "25 eV", "r²SCAN": 2.92}, {"member": "35 eV", "note": "Its own record lists a doubt.", "r²SCAN": 7.7}, {"member": "50 eV", "note": "Its own record lists a doubt.", "r²SCAN": 17.33}]}, {"quantity": "the potential energy at the step with the greatest force on the projectile, in eV", "methods_and_checks": ["Single points in VASP on structures from one r²SCAN trajectory for each member, counted from the slab at rest and the projectile far away. All the methods share those structures, and what an impact leaves is partly chance, so their agreement doesn't make a jump between members a trend. No such energy has been checked against a measurement."], "members": [{"member": "15 eV", "r²SCAN": 8.46, "r²SCAN+rVV10": 8.3, "PBEsol": 7.78, "RPBE": 8.73}, {"member": "25 eV", "r²SCAN": 12.49, "r²SCAN+rVV10": 12.33, "PBEsol": 11.63, "RPBE": 12.82}, {"member": "35 eV", "note": "Its own record lists a doubt.", "r²SCAN": 17.6, "r²SCAN+rVV10": 17.44, "PBEsol": 16.53, "RPBE": 17.93}, {"member": "50 eV", "note": "Its own record lists a doubt.", "r²SCAN": 22.14, "r²SCAN+rVV10": 21.98, "PBEsol": 20.96, "RPBE": 22.5}], "agreement": {"margin": 0.2, "all methods": {"on_each_member's_sign": {"agree": 4, "disagree": 0}, "on_each_pair's_order": {"agree": 6, "disagree": 0}}, "r²SCAN+rVV10 against r²SCAN": {"on_each_member's_sign": {"agree": 4, "disagree": 0}, "on_each_pair's_order": {"agree": 6, "disagree": 0}, "mean_difference": -0.16, "mean_absolute_difference_as_percent_of_the_mean_size": 1.1, "mean_absolute_difference_in_changes_between_members_as_percent_of_their_mean_size": 0.0}, "PBEsol against r²SCAN": {"on_each_member's_sign": {"agree": 4, "disagree": 0}, "on_each_pair's_order": {"agree": 6, "disagree": 0}, "mean_difference": -0.948, "mean_absolute_difference_as_percent_of_the_mean_size": 6.2, "mean_absolute_difference_in_changes_between_members_as_percent_of_their_mean_size": 3.7}, "RPBE against r²SCAN": {"on_each_member's_sign": {"agree": 4, "disagree": 0}, "on_each_pair's_order": {"agree": 6, "disagree": 0}, "mean_difference": 0.322, "mean_absolute_difference_as_percent_of_the_mean_size": 2.1, "mean_absolute_difference_in_changes_between_members_as_percent_of_their_mean_size": 0.6}}}]}